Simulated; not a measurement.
{"subject": "The ideal tensile strength of the Σ5 (210)[001] symmetric tilt boundary of Ir (fcc), with Th in place of Ir", "series": ["Tensile strength of the Σ5 (210)[001] symmetric tilt boundary of Ir (fcc) with guests, at 6.0 atoms per nm²", "Tensile strength of grain boundaries of Ir (fcc) with Th"], "method": "Plane-wave PAW DFT in VASP 6.6.1 (our patched build, which its runs name), at 0 K, without vibrations or spin–orbit coupling. A periodic bicrystal is stretched along its boundaries' normal, with its width held at the bulk's and no shear strain, and its atoms are relaxed at each step. The strength is the highest normal stress on that path. r²SCAN, PBEsol and RPBE each have a path of their own, on their own lattice and with their own random shaking. The cell is too small for a crack or a dislocation to start locally, so this is an ideal strength, far above a real one. The cell has 30 sites, is 3.9 Å across at its narrowest, and has two equivalent boundaries about 13 Å apart. Their starting form was proposed by a search on potentials, relaxed by DFT in our DFT code, and scaled to VASP's lattice. Strains count from that clean cell's height. Each boundary has one Th atom for every 0.17 nm², started at the site that was lowest for it in a wider cell, though another may be lower at this coverage. Whether so much would gather there isn't tested. A large guest's path starts compressed, and that of a small one on a site may start stretched. The clean boundary is pulled in the same cell, which may be wider than its smallest repeat, and so weaker. The steps are of 3% strain, until the stress has fallen by a fifth, or for three steps after its highest. A bicrystal goes on past such a fall while it has slid more than it has opened, and for up to six steps after its highest while its stress is rising again. Two more, of 1.5% and 0.75%, then start from the highest point so far, and from any earlier peak that it fell a fifth from. In a bicrystal they also start wherever a steep rise broke off, if it could have passed the highest stress by a tenth within them. Each step's start is shaken by 0.02 Å, and relaxed without symmetry, by an optimiser of ours, to 0.008 eV/Å, or until its stress is 30% under the highest. So a stress that is marked as not fully relaxed shows only where we stopped, and might have fallen to nothing. No test for saddles follows, and the highest point usually lies slightly past an instability. The datasets are Ir and Th, the cutoff is 450 eV, and the Gaussian smearing is 0.15 eV. The bicrystal's mesh is 8×7×1. Stresses are corrected for the basis's own (Pulay) stress, which was found from the bulk's energies, and is +0.1 GPa in r²SCAN. The k-points that are listed for the lattice's runs are counted before the crystal's symmetry reduced them. The paths have no spin. r²SCAN's highest point is also solved from a start with parallel moments on its transition metals, though a rough first run in PBEsol can remove weak ones.", "known_errors": "In our tests, other shaking and a finer k-mesh changed 15 strengths of six boundaries by a median 2%, but one by over 10% (Cu with Bi), and moved Cu's stresses before the peak by up to 9% of its strength, and Al's by about 5%. Merely rerunning an Ir boundary that rearranges changed its strength by up to 12%. Doubling the cell's narrow side lowered the strength of Mo's Σ5 (310) by 11%, and made the Σ3 (111) of Mo and W give way sooner too, but didn't change that of NiAl's Σ5 (310). A second code, our DFT code, with the unstretched cell's height and shear relaxed, gave seven r²SCAN strengths from 5% lower to 0.5% higher. ", "lab_check": "This sort passed its lab check, of the sign of a guest's effect in metals, but with no margin. By the median of two or three boundaries, r²SCAN had the right sign for 36 of 37 pairs of guest and metal that mechanical tests find embrittled, and for 4 of 6 that they find strengthened. Three of those six changes are within 2% of zero, and it wrongly has Th weaken Ir by about 30%. Two more pairs had too few values. Most of the measurements are loose, and the strengths' sizes are unchecked.", "doubts": ["Some of these results are doubtful; see the notes after them."], "the_clean_boundary": {"strain_percent_and_stress_GPa": {"r²SCAN": [[0.0, 0.1], [3.0, 15.7], [6.0, 26.1], [7.5, 29.0], [8.25, 31.0], [9.0, 15.0, "not fully relaxed"], [12.0, 20.4], [15.0, 27.5], [18.0, 32.1], [18.75, 19.0, "not fully relaxed"], [19.5, 18.6, "not fully relaxed"], [21.0, 15.4, "not fully relaxed"]], "PBEsol": [[0.0, 0.4], [3.0, 16.4], [6.0, 27.8], [9.0, 34.2], [9.75, 35.9], [10.5, 21.1, "not fully relaxed"], [12.0, 19.6, "not fully relaxed"], [15.0, 28.5], [18.0, 33.0], [21.0, 15.4, "not fully relaxed"]], "RPBE": [[0.0, 0.1], [3.0, 13.8], [6.0, 23.1], [7.5, 25.4], [8.25, 27.2], [9.0, 16.0, "not fully relaxed"], [12.0, 17.5], [15.0, 23.7], [18.0, 27.5], [18.75, 12.2, "not fully relaxed"], [19.5, 14.9, "not fully relaxed"], [21.0, 18.6, "not fully relaxed"]]}, "last_stress_before_it_first_gave_way_GPa": {"r²SCAN": 26.1, "PBEsol": 27.8, "RPBE": 23.1}, "strength_GPa": {"r²SCAN": 32.1, "PBEsol": 35.9, "RPBE": 27.5}, "r²SCAN_at_the_highest_stress": {"mean_sideways_stress_GPa": 17.5, "shear_stress_on_the_plane_GPa": 0.0}, "r²SCAN_structures": {"most_stretched_bond": {"atoms": "Ir–Ir", "length_A": {"at_0_percent": 2.41, "at_the_highest_stress": 4.62}, "its_nearer_atom_from_a_boundary_A": 1.2}, "roomiest_hole": {"at_0_percent": {"radius_to_the_nearest_nucleus_A": 2.2, "that_atom's_first_distance_from_a_boundary_A": 0}, "at_the_highest_stress": {"radius_to_the_nearest_nucleus_A": 2.8, "that_atom's_first_distance_from_a_boundary_A": 0}, "at_21_percent_not_fully_relaxed": {"radius_to_the_nearest_nucleus_A": 3.1, "that_atom's_first_distance_from_a_boundary_A": 1}}, "largest_sideways_slip_between_neighbours_A": {"at_the_highest_stress": 2.6, "at_21_percent_not_fully_relaxed": 2.3}}}, "the_boundary_with_Th": {"strain_percent_and_stress_GPa": {"r²SCAN": [[0.0, -30.2], [3.0, -12.8], [6.0, 0.9], [9.0, 11.3], [12.0, 18.6], [15.0, 23.0], [15.75, 23.6], [16.5, 20.3], [18.0, 18.2], [21.0, 22.7], [21.75, 14.2, "not fully relaxed"], [22.5, 15.0, "not fully relaxed"], [24.0, 15.5, "not fully relaxed"]], "PBEsol": [[0.0, -29.6], [3.0, -11.8], [6.0, 2.2], [9.0, 12.7], [12.0, 19.9], [15.0, 24.1], [16.5, 25.2], [17.25, 22.4], [18.0, 19.3], [21.0, 23.6], [24.0, 16.0, "not fully relaxed"]], "RPBE": [[0.0, -26.5], [3.0, -11.0], [6.0, 1.3], [9.0, 10.5], [12.0, 16.9], [15.0, 20.8], [15.75, 21.4], [16.5, 18.1], [18.0, 16.2], [21.0, 19.9], [24.0, 13.1, "not fully relaxed"]]}, "strength_GPa": {"r²SCAN": 23.6, "PBEsol": 25.2, "RPBE": 21.4}, "r²SCAN_at_the_highest_stress": {"mean_sideways_stress_GPa": 10.9, "shear_stress_on_the_plane_GPa": 0.0}, "r²SCAN_structures": {"most_stretched_bond": {"atoms": "Ir–Ir", "length_A": {"at_0_percent": 2.68, "at_the_highest_stress": 3.87}, "its_nearer_atom_from_a_boundary_A": 1.3}, "roomiest_hole": {"at_0_percent": {"radius_to_the_nearest_nucleus_A": 2.3, "that_atom's_first_distance_from_a_boundary_A": 0}, "at_the_highest_stress": {"radius_to_the_nearest_nucleus_A": 2.5, "that_atom's_first_distance_from_a_boundary_A": 2}, "at_24_percent_not_fully_relaxed": {"radius_to_the_nearest_nucleus_A": 3.0, "that_atom's_first_distance_from_a_boundary_A": 0}}, "largest_sideways_slip_between_neighbours_A": {"at_the_highest_stress": 0.1, "at_24_percent_not_fully_relaxed": 2.1}}}, "result": {"strength_GPa": {"r²SCAN": 23.6, "PBEsol": 25.2, "RPBE": 21.4}, "change_from_the_clean_boundary_percent": {"r²SCAN": -26.6, "PBEsol": -29.7, "RPBE": -22.2}, "agreement": "The methods span 15% of the highest strength. In r²SCAN, PBEsol and RPBE it's weaker than the clean boundary. In r²SCAN, PBEsol and RPBE a boundary rearranged before its highest stress, so that comparison is less sure."}, "structure": {"about": "The bicrystal at its highest stress, relaxed in r²SCAN, in Cartesian Å. Its boundaries began near 0.5 and 0.0 of its height.", "cell": [[3.853, 0.0, 0.0], [1.926, 4.307, 0.0], [0.0, 0.0, 30.852]], "atoms": ["Ir 3.85 0.40 1.89", "Ir 3.85 3.03 2.79", "Ir 1.93 1.27 3.58", "Ir 1.93 3.87 4.52", "Ir 3.85 2.13 5.44", "Ir 1.93 0.41 6.33", "Ir 1.93 3.00 7.21", "Ir 3.85 1.29 8.14", "Ir 3.85 3.88 9.02", "Ir 1.93 2.16 9.90", "Ir 3.85 0.42 10.83", "Ir 3.85 3.03 11.77", "Ir 1.93 1.26 12.56", "Ir 1.93 3.90 13.45", "Ir 1.92 3.90 17.32", "Ir 1.92 1.27 18.21", "Ir 3.85 3.04 19.00", "Ir 3.85 0.43 19.94", "Ir 1.92 2.17 20.87", "Ir 3.85 3.89 21.76", "Ir 3.85 1.30 22.63", "Ir 1.92 3.01 23.56", "Ir 1.92 0.42 24.44", "Ir 3.85 2.14 25.33", "Ir 1.92 3.88 26.26", "Ir 1.92 1.28 27.19", "Ir 3.85 3.04 27.98", "Ir 3.85 0.41 28.88", "Th 3.85 2.27 15.38", "Th 1.93 2.04 30.81"]}, "notes_on_the_results": {"doubts": ["In r²SCAN and RPBE, the clean boundary has a step that didn't converge, so its highest stress is less sure.", "In r²SCAN, PBEsol and RPBE, the clean boundary gave way in part before its highest stress, so that is a rearranged structure's, and may depend much on the steps and the shaking."]}, "run_times": ["r²SCAN stresses of the perfect crystal, for its lattice, in VASP (1 atoms): 82 s on 16 vCPUs (Intel Xeon).", "PBEsol stresses of the perfect crystal, for its lattice, in VASP (1 atoms): 51 s on 16 vCPUs (AMD EPYC).", "RPBE stresses of the perfect crystal, for its lattice, in VASP (1 atoms): 42 s on 16 vCPUs (AMD EPYC).", "r²SCAN relaxation in VASP, 25 runs (30 atoms): 562 to 3,864 s each on 32 vCPUs (AMD EPYC, Intel Xeon).", "r²SCAN single point from other starting moments in VASP, 2 runs (30 atoms): 702 to 783 s each on 32 vCPUs (AMD EPYC).", "PBEsol relaxation in VASP, 21 runs (30 atoms): 262 to 2,037 s each on 32 vCPUs (AMD EPYC, Intel Xeon).", "RPBE relaxation in VASP, 23 runs (30 atoms): 366 to 1,740 s each on 32 vCPUs (AMD EPYC, Intel Xeon)."]}